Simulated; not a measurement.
{"formula": "Mg6Ga5N", "space_group": "R-3c", "property": "Bader charges", "method": {"name": "r²SCAN, with Bader's analysis of the density", "program": "our DFT code", "known_error": "In our tests on over 100 crystals, our DFT code's and VASP's mean charges of an element differed by 0.01 e in the median, and by about 0.3 e at most, in perchlorates, where our DFT code's match a calculation with all the electrons."}, "notes": ["Sites are numbered by element in the order of the structure's list, and are given only where an element's atoms differ by 0.05 e or more.", "A Bader charge is not an oxidation state: in a salt it's usually smaller, and in an alloy it also counts how the atoms share the space.", "Our own script averages the atoms' charges, and gives any maximum of the density on a bond between two like atoms of a non-metal or metalloid to those atoms.", "Electrons between the atoms, as in an electride, count as an atom's unless the density has a maximum there."], "values": {"mean_charges_e": {"Mg": 1.58, "Ga": -1.39, "N": -2.56}, "charges_of_unlike_sites_e": {"Ga1": -1.47, "Ga2": -1.34}, "mean_basin_volumes_Å3": {"Mg": 6.7, "Ga": 30.6, "N": 22.0}}, "structure": {"cell": {"a": 6.55, "c": 34.729}, "sites": [["Mg", "36f", 0.0264, 0.4445, 0.2014], ["Ga", "12c", 0, 0, 0.1869], ["Ga", "18e", 0.7652, 0, 0.25], ["N", "6b", 0, 0, 0]], "relaxed_in": "r²SCAN", "starting_structure": "a guess, made by putting other elements into another crystal's structure, and relaxing or resizing it with learned potentials"}, "ground_state": {"method": "r²SCAN", "program": "our DFT code", "energy_above_hull_meV_per_atom": 62, "magnetic_order": "none"}, "run_times": {"this_property": ["Our DFT code, r²SCAN single point with Bader charges (24 atoms, 256 k-points): 25 s on 16 vCPUs (AMD EPYC)."]}}